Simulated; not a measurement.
{"series": "Reactions of HfI4 in the gas: abstraction at Hf–I", "what_changes": "the other molecule", "about": "These values are gathered from the members' own records, and the series may have further members that aren't given here. A pair of members is compared in the methods that have both. The methods disagree on it if two put it in opposite orders, each by more than any stated margin, and it's otherwise too close to tell if one is within that margin. Signs are counted likewise. A percentage is null where the mean size is within the margin. Agreement between methods doesn't show that they're right.", "quantities": [{"quantity": "the reaction's enthalpy at 298 K, in kJ/mol", "methods_and_checks": ["Single points in def2-TZVPD in PySCF, on ωB97X-D3(BJ) structures (or in a few cases ωB97X-V's) that the learned potential OrbMol-v2 proposed, with harmonic thermal terms. Each is one reaction of free molecules in the gas, which was listed by rule, and the pair may react faster in another way. Against measurements on small molecules, ωB97M-V missed three of our five marks. Its reaction enthalpies are off by 7 kJ/mol on average (8%) in 27 cases with no transition metal, which passed, and by 20 (24%) in 14 with one, which missed. Its 16 rates of abstraction are off threefold on average, which passed. Its 12 other rates are off twentyfold, and their changes between like cases by 106%, which missed. The worst are its only two of transition metals: Ti(NMe2)4 with NH3 is ten million times too slow, for no known reason, and Fe(CO)4 with H2, which changes spin, 20,000 times too fast. Its 20 activation energies are off by 7 kJ/mol (42%), which missed. In that order CCSD(T), which lacks that Ti case, is off by 6%, 16%, elevenfold, eightfold and 21%. Four more cases have no calculated rate. Nearly all the rates are of silanes and germanes, and none is of Mo, W, Ru, Rh or Ir, nor of an exchange between centres, a silylation, an addition to an oxo or a transfer of O."], "members": [{"member": "HfI4 + CH3 → HfI3 + CH3I", "note": "Its own record has doubts.", "ωB97M-V": 104.9, "PW6B95-D3(BJ)": 116.3, "PBE0-D3(BJ)": 114.9, "r²SCAN-D4": 126.5}, {"member": "HfI4 + GeH3 → HfI3 + GeH3I", "note": "Its own record has doubts.", "ωB97M-V": 61.1, "PW6B95-D3(BJ)": 69.5, "PBE0-D3(BJ)": 66.1, "r²SCAN-D4": 69.4}, {"member": "HfI4 + H → HfI3 + HI", "note": "Its own record has doubts.", "ωB97M-V": 45.6, "PW6B95-D3(BJ)": 59.3, "PBE0-D3(BJ)": 60.1, "r²SCAN-D4": 52.8}, {"member": "HfI4 + SiCl3 → HfI3 + SiCl3I", "note": "Its own record has doubts.", "ωB97M-V": 34.6, "PW6B95-D3(BJ)": 55.8, "PBE0-D3(BJ)": 52.3, "r²SCAN-D4": 57.2}, {"member": "HfI4 + SiH3 → HfI3 + SiH3I", "note": "Its own record has doubts.", "ωB97M-V": 28.8, "PW6B95-D3(BJ)": 44.6, "PBE0-D3(BJ)": 43.8, "r²SCAN-D4": 47.6}], "agreement": {"margin": 4.0, "all methods": {"on_each_member's_sign": {"agree": 5, "disagree": 0}, "on_each_pair's_order": {"agree": 9, "disagree": 1}}, "PW6B95-D3(BJ) against ωB97M-V": {"on_each_member's_sign": {"agree": 5, "disagree": 0}, "on_each_pair's_order": {"agree": 9, "disagree": 0, "too_close_to_tell": 1}, "mean_difference": 14.1, "mean_absolute_difference_as_percent_of_the_mean_size": 25.6, "mean_absolute_difference_in_changes_between_members_as_percent_of_their_mean_size": 16.8}, "PBE0-D3(BJ) against ωB97M-V": {"on_each_member's_sign": {"agree": 5, "disagree": 0}, "on_each_pair's_order": {"agree": 10, "disagree": 0}, "mean_difference": 12.4, "mean_absolute_difference_as_percent_of_the_mean_size": 22.6, "mean_absolute_difference_in_changes_between_members_as_percent_of_their_mean_size": 17.0}, "r²SCAN-D4 against ωB97M-V": {"on_each_member's_sign": {"agree": 5, "disagree": 0}, "on_each_pair's_order": {"agree": 9, "disagree": 1}, "mean_difference": 15.7, "mean_absolute_difference_as_percent_of_the_mean_size": 28.5, "mean_absolute_difference_in_changes_between_members_as_percent_of_their_mean_size": 24.7}}}, {"quantity": "the enthalpy of the fastest path's highest saddle over the free reactants at 298 K, in kJ/mol", "methods_and_checks": ["Single points in def2-TZVPD in PySCF, on ωB97X-D3(BJ) structures (or in a few cases ωB97X-V's) that the learned potential OrbMol-v2 proposed, with harmonic thermal terms. Each is one reaction of free molecules in the gas, which was listed by rule, and the pair may react faster in another way. Against measurements on small molecules, ωB97M-V missed three of our five marks. Its reaction enthalpies are off by 7 kJ/mol on average (8%) in 27 cases with no transition metal, which passed, and by 20 (24%) in 14 with one, which missed. Its 16 rates of abstraction are off threefold on average, which passed. Its 12 other rates are off twentyfold, and their changes between like cases by 106%, which missed. The worst are its only two of transition metals: Ti(NMe2)4 with NH3 is ten million times too slow, for no known reason, and Fe(CO)4 with H2, which changes spin, 20,000 times too fast. Its 20 activation energies are off by 7 kJ/mol (42%), which missed. In that order CCSD(T), which lacks that Ti case, is off by 6%, 16%, elevenfold, eightfold and 21%. Four more cases have no calculated rate. Nearly all the rates are of silanes and germanes, and none is of Mo, W, Ru, Rh or Ir, nor of an exchange between centres, a silylation, an addition to an oxo or a transfer of O."], "members": [{"member": "HfI4 + CH3 → HfI3 + CH3I", "note": "Its own record has doubts.", "ωB97M-V": 58.2, "PW6B95-D3(BJ)": 45.4, "PBE0-D3(BJ)": 41.3, "r²SCAN-D4": 50.3}, {"member": "HfI4 + GeH3 → HfI3 + GeH3I", "note": "Its own record has doubts.", "ωB97M-V": 35.5, "PW6B95-D3(BJ)": 35.1, "PBE0-D3(BJ)": 37.7, "r²SCAN-D4": 54.9}, {"member": "HfI4 + H → HfI3 + HI", "note": "Its own record has doubts.", "ωB97M-V": 38.6, "PW6B95-D3(BJ)": 44.7, "PBE0-D3(BJ)": 43.5, "r²SCAN-D4": 35.4}, {"member": "HfI4 + SiCl3 → HfI3 + SiCl3I", "note": "Its own record has doubts.", "ωB97M-V": 22.4, "PW6B95-D3(BJ)": 12.3, "PBE0-D3(BJ)": 8.9, "r²SCAN-D4": 18.7}, {"member": "HfI4 + SiH3 → HfI3 + SiH3I", "note": "Its own record has doubts.", "ωB97M-V": 31.7, "PW6B95-D3(BJ)": 22.5, "PBE0-D3(BJ)": 26.4, "r²SCAN-D4": 46.4}], "agreement": {"margin": 4.0, "all methods": {"on_each_member's_sign": {"agree": 5, "disagree": 0}, "on_each_pair's_order": {"agree": 4, "disagree": 3, "too_close_to_tell": 3}}, "PW6B95-D3(BJ) against ωB97M-V": {"on_each_member's_sign": {"agree": 5, "disagree": 0}, "on_each_pair's_order": {"agree": 7, "disagree": 0, "too_close_to_tell": 3}, "mean_difference": -5.28, "mean_absolute_difference_as_percent_of_the_mean_size": 20.7, "mean_absolute_difference_in_changes_between_members_as_percent_of_their_mean_size": 60.5}, "PBE0-D3(BJ) against ωB97M-V": {"on_each_member's_sign": {"agree": 5, "disagree": 0}, "on_each_pair's_order": {"agree": 6, "disagree": 0, "too_close_to_tell": 4}, "mean_difference": -5.72, "mean_absolute_difference_as_percent_of_the_mean_size": 23.0, "mean_absolute_difference_in_changes_between_members_as_percent_of_their_mean_size": 75.5}, "r²SCAN-D4 against ωB97M-V": {"on_each_member's_sign": {"agree": 5, "disagree": 0}, "on_each_pair's_order": {"agree": 5, "disagree": 2, "too_close_to_tell": 3}, "mean_difference": 3.86, "mean_absolute_difference_as_percent_of_the_mean_size": 26.2, "mean_absolute_difference_in_changes_between_members_as_percent_of_their_mean_size": 93.0}}}]}